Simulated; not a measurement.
{"film": "amorphous In–Zn oxide (In:Zn = 1:3)", "defect": "an oxygen vacancy", "series": "Oxygen vacancies in amorphous In–Zn oxide (In:Zn = 1:3), from site to site", "method": "Plane-wave PAW DFT in our DFT code, at the one k-point (¼, ¼, ¼) and at the film's own fixed lattice. r²SCAN found the structures, with the middle of a smooth cutoff at 330 eV in the searches and then at 540 eV. HSE06, DD-PBE0 and HISS are single points at those structures, at 510 eV. DD-PBE0 has 1/ε∞ = 0.252 of exact exchange, by the film's calculated ε∞, and HISS is a double range-separated hybrid. An even number of electrons was relaxed without spin, and then tested for a lower magnetic state in r²SCAN, but in the hybrids only at saddles with a narrow gap. \"HSE06, relaxed\" is no single point, but has each structure converged again in HSE06. At each charge DFT relaxed starting structures about the site, and for a full shell that stayed there a learned potential proposed more. The lowest form at the site was taken, which needn't be the lowest in the cell. Where hops were searched, it then settled, step by step, into any lower minimum that it reaches with its electrons kept, either over less than 0.2 eV or, if that minimum is no hop away, by a way no higher than its lowest hop. Values are for the settled form unless they say otherwise. A vacancy lies at that O site of the perfect film which is left over when all O are matched to those by the least movement, so it can move while trapped electrons stay on some of the same metals. An ionised one often settles at another site, and its main level then includes that move. Annealing, which wasn't done, would let an ionised one find lower sites and the glass close up further about it, and so raise its levels. A hop moves an O or H by over 1.5 Å to another site, or changes what an H is bonded to. It keeps any trapped electrons at every minimum and saddle on its way, and in r²SCAN has a barrier back of at least 0.15 eV. Its barrier is r²SCAN's highest saddle over the start, with no zero-point energy or correction for images. Where it has several, those within 0.1 eV of that one were tested too, and some lower ones, as where its prefactor is large. Its rate adds the waiting time over any of them that lengthens the wait by a quarter or more in some method. An untested one may still be the slowest. A rate is along that one way, and counts no time in any minimum but the start. A hop's end may fall further. A single hop may be undone, so these aren't the activation energies of diffusion. Climbing-image nudged elastic bands (NEBs) ran towards the likeliest neighbouring minima. A saddle was sought at each hump, and any that converged was relaxed down both sides, until saddles, or NEBs with no hump, joined the two ends, or a few rounds had run. The lowest hops found are given, with each sort of end in turn. Rates are from harmonic transition-state theory with quantum modes and no thermal expansion, times Skodje and Truhlar's tunnelling factor for a parabolic barrier. A prefactor is one saddle's rate divided by exp(−barrier/kT), so it includes the zero-point energy, which the barrier leaves out. Every method's rate has r²SCAN's prefactor, in which any other mode within 15 cm⁻¹ of zero counts as 15. The modes are the whole cell's, at the lower cutoff. Structures and charges are r²SCAN's. In, Ga and Zn count as bonded to O within 2.65, 2.35 and 2.5 Å, and to H within 2.45, 2.2 and 2.25. A bond to O is broken or made if it passes that by 0.15 Å on both sides. Coordinates are in Å from the O, the vacant site, the H or the middle of two H.", "film's_making": "The film is modelled by 7 cubic, periodic and stoichiometric cells of 153 atoms, with no surface and no hydrogen of their own. A learned potential cooled each from a melt, at 30 K/ps from 1,900 to 700 K, at no pressure. Most compositions were cooled more slowly, but those like this one then tend to crystallise. 3 more of this film's cells were dropped for beginning to crystallise. r²SCAN relaxed the cells to zero pressure, though a cube keeps a shear stress of about 1 GPa, and aged them: it put a vacancy (neutral, and +2) or a proton at each O, or a hydride beside each metal atom, relaxed, undid that and relaxed again, and kept any form that was over 0.04 eV lower with no O–O or metal–metal bond. A wider search can still find lower ones. A sputtered or ALD film isn't made so, and its structure may differ.", "known_errors": "At 34 sites r²SCAN's search was repeated with twice the effort and another seed. Of their 50 lowest barriers, 37 stayed within 0.05 eV. The rest moved by a median of 24%, and three several-fold, mostly as the defect began in another form. At the full cutoff and with opposite finite differences, 12 hops' r²SCAN prefactors moved by 0.08 of a decade (root mean square; 20%), but the harmonic approximation itself wasn't tested. Converged again in cells eight times as large, in r²SCAN at the lower cutoff, 61 barriers moved by 0.10 eV (root mean square; 12% of their mean), and most where the defect rearranges the film widely. Nine more had saddles whose filled level lay over r²SCAN's conduction edge or within 0.3 eV of it, and at least four of those ionised. Even with their electrons kept at the defect, the nine fell by 25% on average (17% in HSE06 at those structures), and two by over 75%. At the same structures, 31 r²SCAN barriers differed in VASP by 0.05 eV (root mean square; 6%). Against the RPA at the same structures, 36 barriers of defects with H were on average 12% lower in r²SCAN, and 7 to 8% in HSE06 and DD-PBE0, while HISS's scattered by 12%. For 24 of bare vacancies, the root mean square difference was 5% in HSE06 and DD-PBE0, 10% in r²SCAN and 14% in HISS. ", "lab_check": "We found no measured barrier or rate that is known to be this defect's, so these values are unchecked. Models of films' anneals and transistors' drift that were built on like calculations have missed their tests against measurements.", "cell": {"atoms": "In18 Zn54 O81", "side_Å": 12.27, "film's_density_g/cm³": 6.03}, "site": "cell 2, site 122 (In2Zn2), an O that was chosen at random, apart from its cell's others", "charges": [{"charge": "+2", "start": {"vacant_O_site_in_the_perfect_film": {"its_metals_(and_how_many_O_each_has)": "Zn at 1.94 Å (3 O), Zn at 2.01 Å (4 O), In at 2.09 Å (5 O), In at 2.40 Å (6 O)", "Bader_charge_e": -1.27, "electron's_potential_energy_over_the_mean_at_O_eV": -0.35}}, "search": "12 relaxations at neighbouring places, 33 NEBs and 23 saddles", "hops": [{"hop": "the vacancy moves", "saddles_on_the_way": 4, "film's_change": {"furthest_move": "O by 2.53 Å", "move_over_0.5_Å": "9 O, 9 Zn and 1 In", "bonds_broken": "3 In–O and 8 Zn–O", "bonds_made": "4 In–O and 9 Zn–O"}, "saddle": {"its_unstable_mode_moves_most": "O", "moving_O's_metals": "Zn at 1.86 Å (4 O), Zn at 1.89 Å (3 O), In at 2.11 Å (6 O)", "atoms_within_3.5_Å_of_the_moving_O_xyz": "O 0.00 0.00 0.00; Zn -0.33 -0.65 1.71; Zn -0.65 1.27 -1.23; In 0.18 -1.50 -1.48; O 2.13 -1.66 -0.57; O 0.19 0.47 -2.73; O -2.47 -0.02 1.45; Zn -2.12 1.93 1.03; O 1.10 -1.89 2.31; Zn -2.55 -1.82 0.58; O -0.47 2.67 1.78; O -1.10 -3.06 -0.42; O -1.88 2.58 -0.84; Zn 0.91 3.16 0.59; In 3.42 -0.01 -0.34; O -1.76 -1.59 -2.51", "imaginary_wavenumber_cm⁻¹": 76}, "end": {"metals_about_the_emptied_site": "InZn3"}, "end_over_the_start_eV": {"r²SCAN": 0.64, "HSE06": 0.79, "DD-PBE0": 0.79, "HISS": 1.14, "HSE06, relaxed": 0.78}, "barrier_eV": {"r²SCAN": 1.1, "HSE06": 1.29, "DD-PBE0": 1.29, "HISS": 1.63, "HSE06, relaxed": 1.28}, "barrier's_range_across_methods": {"eV": 0.53, "percent_of_their_mean": 40}, "zero-point_change_eV": -0.11, "rates": {"100 °C": {"prefactor_THz": 3900.0, "log10_of_the_rate_per_second": {"r²SCAN": 0.7, "HSE06": -1.8, "DD-PBE0": -1.9, "HISS": -6.4, "HSE06, relaxed": -1.7}, "range_in_decades": 7.1}, "250 °C": {"prefactor_THz": 2700.0, "log10_of_the_rate_per_second": {"r²SCAN": 4.8, "HSE06": 3.0, "DD-PBE0": 3.0, "HISS": -0.3, "HSE06, relaxed": 3.1}, "range_in_decades": 5.1}, "400 °C": {"prefactor_THz": 2300.0, "log10_of_the_rate_per_second": {"r²SCAN": 7.1, "HSE06": 5.7, "DD-PBE0": 5.7, "HISS": 3.2, "HSE06, relaxed": 5.8}, "range_in_decades": 3.9}}, "notes": ["Its prefactor is unusually large, as the modes are much softer at the saddle. The harmonic rate may be too high, or another of its saddles may limit it."]}, {"hop": "the vacancy moves", "saddles_on_the_way": 1, "at_the_highest": "a rearrangement on the way", "film's_change": {"furthest_move": "O by 1.79 Å", "move_over_0.5_Å": "6 O and 6 Zn", "bonds_broken": "1 In–O and 7 Zn–O", "bonds_made": "2 In–O and 8 Zn–O"}, "saddle": {"its_unstable_mode_moves_most": "O", "moving_O's_metals": "Zn at 1.95 Å (4 O), Zn at 1.96 Å (5 O), In at 2.03 Å (5 O)", "atoms_within_3.5_Å_of_the_moving_O_xyz": "O 0.00 0.00 0.00; Zn -0.89 -0.61 -1.63; Zn -1.71 0.66 0.68; In 1.80 -0.77 0.55; O -0.96 2.52 0.00; In 1.15 2.72 0.00; O -2.71 0.09 -1.21; O -0.73 1.17 2.69; O 2.20 -1.45 -1.53; O -1.56 -2.42 -1.08; O 1.17 -2.81 0.86; Zn -0.73 -3.20 0.47; O 2.29 0.19 2.43; O -0.08 -0.24 -3.35; Zn -1.70 2.46 -1.73", "imaginary_wavenumber_cm⁻¹": 46}, "end": {"metals_about_the_emptied_site": "InZn3"}, "end_over_the_start_eV": {"r²SCAN": 1.01, "HSE06": 1.09, "DD-PBE0": 1.09, "HISS": 1.23, "HSE06, relaxed": 1.08}, "barrier_eV": {"r²SCAN": 1.22, "HSE06": 1.3, "DD-PBE0": 1.3, "HISS": 1.34, "HSE06, relaxed": 1.31}, "barrier's_range_across_methods": {"eV": 0.12, "percent_of_their_mean": 9}, "zero-point_change_eV": 0.0, "rates": {"100 °C": {"prefactor_THz": 15.0, "log10_of_the_rate_per_second": {"r²SCAN": -3.3, "HSE06": -4.4, "DD-PBE0": -4.4, "HISS": -4.9, "HSE06, relaxed": -4.5}, "range_in_decades": 1.6}, "250 °C": {"prefactor_THz": 16.0, "log10_of_the_rate_per_second": {"r²SCAN": 1.5, "HSE06": 0.7, "DD-PBE0": 0.6, "HISS": 0.3, "HSE06, relaxed": 0.6}, "range_in_decades": 1.1}, "400 °C": {"prefactor_THz": 17.0, "log10_of_the_rate_per_second": {"r²SCAN": 4.1, "HSE06": 3.5, "DD-PBE0": 3.5, "HISS": 3.2, "HSE06, relaxed": 3.4}, "range_in_decades": 0.9}}}, {"hop": "the vacancy moves", "saddles_on_the_way": 5, "at_the_highest": "a rearrangement on the way", "film's_change": {"furthest_move": "O by 2.11 Å", "move_over_0.5_Å": "7 O, 7 Zn and 1 In", "bonds_broken": "1 In–O and 12 Zn–O", "bonds_made": "3 In–O and 8 Zn–O"}, "saddle": {"its_unstable_mode_moves_most": "O", "moving_O's_metals": "Zn at 2.01 Å (4 O), In at 2.09 Å (5 O), Zn at 2.17 Å (4 O), Zn at 2.40 Å (4 O), Zn at 2.46 Å (4 O)", "atoms_within_3.5_Å_of_the_moving_O_xyz": "O 0.00 0.00 0.00; Zn 1.53 0.95 -0.89; In -1.24 -0.85 -1.45; Zn -0.55 -0.95 1.87; Zn 1.64 -1.69 0.45; Zn -1.45 1.82 0.78; Zn 1.06 1.34 2.17; O 0.13 -2.61 1.17; O 1.86 2.32 0.49; O 1.12 -0.51 2.80; O 0.50 2.13 -2.19; O -0.84 1.74 2.56; O 0.14 -1.63 -2.92; O -2.38 -0.91 2.35", "imaginary_wavenumber_cm⁻¹": 106}, "end": {"metals_about_the_emptied_site": "InZn3"}, "end_over_the_start_eV": {"r²SCAN": 1.25, "HSE06": 1.35, "DD-PBE0": 1.36, "HISS": 1.59, "HSE06, relaxed": 1.35}, "barrier_eV": {"r²SCAN": 1.4, "HSE06": 1.5, "DD-PBE0": 1.51, "HISS": 1.71, "HSE06, relaxed": 1.5}, "barrier's_range_across_methods": {"eV": 0.31, "percent_of_their_mean": 20}, "zero-point_change_eV": -0.05, "other_saddles_that_slow_it": [{"over_r²SCAN's_highest_eV": {"r²SCAN": -0.02, "HSE06": -0.01, "DD-PBE0": -0.01, "HISS": -0.05}, "imaginary_wavenumber_cm⁻¹": 115, "zero-point_change_eV": -0.04, "prefactor_THz": {"100 °C": 220.0, "250 °C": 210.0, "400 °C": 200.0}}], "rates": {"100 °C": {"prefactor_THz": 350.0, "log10_of_the_rate_per_second": {"r²SCAN": -4.7, "HSE06": -6.1, "DD-PBE0": -6.1, "HISS": -8.7, "HSE06, relaxed": -6.1}, "range_in_decades": 4.0}, "250 °C": {"prefactor_THz": 320.0, "log10_of_the_rate_per_second": {"r²SCAN": 0.7, "HSE06": -0.3, "DD-PBE0": -0.4, "HISS": -2.2, "HSE06, relaxed": -0.3}, "range_in_decades": 2.9}, "400 °C": {"prefactor_THz": 310.0, "log10_of_the_rate_per_second": {"r²SCAN": 3.7, "HSE06": 2.9, "DD-PBE0": 2.9, "HISS": 1.4, "HSE06, relaxed": 2.9}, "range_in_decades": 2.2}}, "notes": ["Its rates count the other saddle given too, while the barrier and the prefactor beside them are those of r²SCAN's highest alone. A height over it is from single points at both saddles, as the search left them, with spin tested only at a narrow gap. Relaxed HSE06 takes HSE06's."]}, {"hop": "the vacancy moves", "saddles_on_the_way": 4, "at_the_highest": "a rearrangement on the way", "film's_change": {"furthest_move": "O by 2.05 Å", "move_over_0.5_Å": "11 O, 10 Zn and 2 In", "bonds_broken": "3 In–O and 11 Zn–O", "bonds_made": "3 In–O and 10 Zn–O"}, "saddle": {"its_unstable_mode_moves_most": "O", "moving_O's_metals": "Zn at 2.03 Å (5 O), In at 2.09 Å (5 O), Zn at 2.24 Å (5 O), In at 2.57 Å (6 O)", "atoms_within_3.5_Å_of_the_moving_O_xyz": "O 0.00 0.00 0.00; Zn 1.38 -0.40 1.44; In -1.62 1.32 -0.02; Zn 0.05 -1.10 -1.95; In 1.37 1.39 -1.67; O -1.14 0.95 -2.21; In -0.95 -2.21 1.25; O 1.95 -0.69 -1.82; O 1.13 -2.42 0.78; O -0.32 -0.89 2.76; O -1.94 2.00 2.06", "imaginary_wavenumber_cm⁻¹": 133}, "end": {"metals_about_the_emptied_site": "In2Zn2"}, "end_over_the_start_eV": {"r²SCAN": 1.19, "HSE06": 1.24, "DD-PBE0": 1.24, "HISS": 1.42}, "barrier_eV": {"r²SCAN": 1.45, "HSE06": 1.59, "DD-PBE0": 1.6, "HISS": 1.96, "HSE06, relaxed": 1.58}, "barrier's_range_across_methods": {"eV": 0.51, "percent_of_their_mean": 31}, "zero-point_change_eV": -0.14, "other_saddles_that_slow_it": [{"over_r²SCAN's_highest_eV": {"r²SCAN": -0.35, "HSE06": -0.42, "DD-PBE0": -0.43, "HISS": -0.63}, "imaginary_wavenumber_cm⁻¹": 76, "zero-point_change_eV": -0.06, "prefactor_THz": {"100 °C": 250.0, "250 °C": 200.0, "400 °C": 190.0}}], "rates": {"100 °C": {"prefactor_THz": 73000.0, "log10_of_the_rate_per_second": {"r²SCAN": -2.8, "HSE06": -4.6, "DD-PBE0": -4.7, "HISS": -9.6, "HSE06, relaxed": -4.5}, "range_in_decades": 6.9}, "250 °C": {"prefactor_THz": 46000.0, "log10_of_the_rate_per_second": {"r²SCAN": 2.6, "HSE06": 1.3, "DD-PBE0": 1.3, "HISS": -2.2, "HSE06, relaxed": 1.4}, "range_in_decades": 4.9}, "400 °C": {"prefactor_THz": 38000.0, "log10_of_the_rate_per_second": {"r²SCAN": 5.5, "HSE06": 4.6, "DD-PBE0": 4.6, "HISS": 1.9, "HSE06, relaxed": 4.7}, "range_in_decades": 3.6}}, "notes": ["At the end, relaxing in HSE06 led to another structure, with a move of 0.6 Å, so that has no value.", "Its prefactor is unusually large, as the modes are much softer at the saddle. The harmonic rate may be too high.", "Its rates count the other saddle given too, while the barrier and the prefactor beside them are those of r²SCAN's highest alone. A height over it is from single points at both saddles, as the search left them, with spin tested only at a narrow gap. Relaxed HSE06 takes HSE06's."]}]}, {"charge": "0", "start": {"vacant_O_site_in_the_perfect_film": {"its_metals_(and_how_many_O_each_has)": "Zn at 1.94 Å (3 O), Zn at 2.01 Å (4 O), In at 2.09 Å (5 O), In at 2.40 Å (6 O)", "Bader_charge_e": -1.27, "electron's_potential_energy_over_the_mean_at_O_eV": -0.35}, "trapped_electrons": {"of_the_highest_filled_level": "In with 4 O has 24% (and gains 0.77 e), Zn with 3 O has 12% (and gains 0.26 e)", "closest_of_those_metals": "In–Zn at 2.82 Å, against 3.09 in the perfect film"}}, "search": "13 relaxations at neighbouring places, 19 NEBs and 17 saddles", "ionising": "It can give electrons to the conduction band. In r²SCAN the lowest such way found has its top 0.22 eV over the start. That is only an upper bound, and has no rate, since the band lies well over its true edge at this k-point. That way is lower than any hop that was found at this charge, so in r²SCAN it would probably ionise first.", "hops": [{"hop": "the vacancy moves", "saddles_on_the_way": 2, "film's_change": {"furthest_move": "O by 2.57 Å", "move_over_0.5_Å": "3 O, 4 Zn and 2 In", "bonds_broken": "2 In–O and 6 Zn–O", "bonds_made": "2 In–O and 5 Zn–O"}, "saddle": {"its_unstable_mode_moves_most": "O", "moving_O's_metals": "Zn at 2.00 Å (4 O), Zn at 2.08 Å (4 O), In at 2.24 Å (5 O), Zn at 2.31 Å (4 O)", "atoms_within_3.5_Å_of_the_moving_O_xyz": "O 0.00 0.00 0.00; Zn 1.70 -0.98 -0.37; Zn -0.27 0.16 -2.05; In 0.07 1.42 1.73; Zn -1.63 -1.63 -0.05; O -1.22 -1.60 -1.96; O 1.65 -0.35 -2.41; O -2.00 1.05 1.92; O 2.15 1.03 1.89; Zn -2.96 0.98 0.10; In 0.56 -1.75 2.54; O 1.65 -2.93 -0.46; Zn 0.10 -2.94 -1.78; O -0.13 3.36 0.90", "imaginary_wavenumber_cm⁻¹": 108}, "end": {"trapped_electrons": {"of_the_highest_filled_level": "In with 4 O has 17% (and gains 0.61 e), Zn with 3 O has 15% (and gains 0.35 e)", "closest_of_those_metals": "In–Zn at 2.81 Å, against 3.29 in the perfect film"}, "metals_about_the_emptied_site": "In3Zn"}, "end_over_the_start_eV": {"r²SCAN": 0.16, "HSE06": 0.23, "DD-PBE0": 0.25, "HISS": 0.42, "HSE06, relaxed": 0.24}, "barrier_eV": {"r²SCAN": 1.2, "HSE06": 1.43, "DD-PBE0": 1.5, "HISS": 2.0, "HSE06, relaxed": 1.45}, "barrier's_range_across_methods": {"eV": 0.8, "percent_of_their_mean": 53}, "zero-point_change_eV": -0.09, "rates": {"100 °C": {"prefactor_THz": 2200.0, "log10_of_the_rate_per_second": {"DD-PBE0": -5.0}}, "250 °C": {"prefactor_THz": 1600.0, "log10_of_the_rate_per_second": {"DD-PBE0": 0.7}}, "400 °C": {"prefactor_THz": 1400.0, "log10_of_the_rate_per_second": {"DD-PBE0": 3.9}}}, "notes": ["At the saddle, in r²SCAN, HSE06, HISS and relaxed HSE06, the highest filled level lies over the conduction edge or within 0.3 eV of it, so in a larger cell the band may take its electrons.", "At the saddle, the program warns of gap_may_close in relaxed HSE06.", "At the end, in r²SCAN, the highest filled level lies over the conduction edge or within 0.3 eV of it, so in a larger cell the band may take its electrons.", "Its prefactor is unusually large, as the modes are much softer at the saddle. The harmonic rate may be too high, or another of its saddles may limit it."]}]}], "note_on_the_runs": "A run of rough relaxations has up to four, with the time of all and the steps of the longest.", "run_times": ["rough r²SCAN relaxations of a search, in our DFT code, 7 runs (152 atoms): 39 to 277 s each on 8 vCPUs (AMD EPYC, Intel Xeon).", "rough r²SCAN bands, with their saddles and descents, in our DFT code, 52 runs (152 atoms): 89 to 1,712 s each on 8 vCPUs (AMD EPYC, Intel Xeon).", "r²SCAN saddle search and single point, in our DFT code, 6 runs (152 atoms): 215 to 359 s each on 8 vCPUs (AMD EPYC, Intel Xeon).", "single points in HSE06, DD-PBE0, HISS, with the search for lower states, in our DFT code, 4 runs (152 atoms): 36 to 118 s each on one H100.", "HSE06 saddle search and single point, in our DFT code, 2 runs (152 atoms): 27 to 30 s each on one H100.", "r²SCAN relaxation and single point, in our DFT code, 5 runs (152 atoms): 133 to 208 s each on 8 vCPUs (AMD EPYC, Intel Xeon).", "HSE06 relaxation and single point, in our DFT code, 2 runs (152 atoms): 19 to 27 s each on one H100.", "the whole cell's rough r²SCAN force constants, by finite differences, in our DFT code, 4 runs (152 atoms): 120 to 144 s each on one H200.", "the whole cell's rough r²SCAN force constants, by finite differences, in our DFT code, 6 runs (152 atoms): 133 to 182 s each on one H100.", "single points in HSE06, DD-PBE0, HISS, with the search for lower states, in our DFT code, 6 runs (152 atoms): 32 to 43 s each on one H200.", "HSE06 saddle search and single point, in our DFT code, 3 runs (152 atoms): 20 to 22 s each on one H200.", "HSE06 relaxation and single point, in our DFT code, 3 runs (152 atoms): 17 to 25 s each on one H200.", "single points in r²SCAN, HSE06, DD-PBE0, HISS, with the search for lower states, in our DFT code, 5 runs (152 atoms): 36 to 41 s each on one H100."]}